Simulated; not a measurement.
{"reaction": "Ru(CH2CHCHCH2)(CO)2 + HBr → RuH(CH2CHCHCH2)Br(CO)2", "what": "Oxidative addition in the gas: the metal inserts into the Br–H bond of HBr.", "abbreviations": {"CH2CHCHCH2": "butadiene"}, "about": "One reaction of two uncharged molecules in the gas. The first is a precursor for atomic layer or chemical vapour deposition, a fragment of one or the product of its earlier exchanges, and the other a co-reactant, etchant, by-product or radical that it may meet. Such reactions run where doses overlap, and are only analogues of those on a surface. The reaction was listed by rule, so the same pair may react faster in another way, and its molecules may never have been made. Each is taken as a monomer, though some, such as BH3 and many of Al's, dimerise. Formulas show which atoms are joined, and no multiple bonds.", "method": {"program": "PySCF 2.15.1, in Gaussian basis sets with density fitting. Elements beyond Kr have scalar-relativistic core potentials, and lighter ones no relativity.", "search": "The learned potential OrbMol-v2 searched each molecule's shapes, conformers and spins. It sought the path from random guesses with the bonds half made, and by drawing the free molecules together, and followed each saddle down on both sides. Isomers of one complex are taken to interconvert freely.", "structures": "The lowest few forms of each molecule and the lowest path's saddles were relaxed in ωB97X-D3(BJ), in def2-TZVP with def2-SVP on C and H. So were that path's intermediates, and the reactants' complex and the deepest one where the potential binds them by over 34 kJ/mol, in one whole spin. That functional also gave the harmonic vibrations (by finite differences), the dipoles, the Mayer bond orders and the Hirshfeld charges, whose free atoms are spherical, spin-restricted Hartree–Fock ones.", "energies": "Single points on those structures in def2-TZVPD, with no counterpoise correction. ωB97M-V is the main method, and each molecule has the spin that is lowest in it. Open shells are unrestricted, and so is a singlet saddle, pair's complex or molecule with a partly filled d shell, where ωB97X-D3(BJ) finds that lower. Those states were tested for stability only in that functional, from which the others start. The d⁰ molecules of Cr, Ru and Os were tested too, unless a doubt says otherwise, but are taken as open shells only where all four functionals prefer that by 8 kJ/mol or more, since exact exchange favours it. Other singlet molecules are restricted and untested. r²SCAN has no exact exchange, and usually puts barriers too low. Spin–orbit coupling is left out, but for the levels of free O, OH and halogen atoms, which are from separate first-order PBE0 runs in our DFT code.", "thermal_terms": "Ideal gases at 1 bar, of rigid rotors with unscaled harmonic vibrations, each in one conformer. The entropy of modes under about 100 cm⁻¹ is damped by Grimme's formula. All the methods share these terms.", "rates": "Transition-state theory from the free reactants over each saddle, with Eckart's tunnelling. That is in series with their meeting, as hard spheres 5 Å across, and with the products' parting, by detailed balance with such a meeting (or for a single product, with its falling apart at kT/h). They're forward rates, in the limit of high pressure, with any complex in a steady state. An error of 10 kJ/mol changes one eightfold at 300 °C. The shared entropies' error can be tenfold too, and isn't in the spread."}, "known_errors": ["Against measurements on small molecules, ωB97M-V missed three of our five marks. Its reaction enthalpies are off by 7 kJ/mol on average (8%) in 27 cases with no transition metal, which passed, and by 20 (24%) in 14 with one, which missed. Its 16 rates of abstraction are off threefold on average, which passed. Its 12 other rates are off twentyfold, and their changes between like cases by 106%, which missed. The worst are its only two of transition metals: Ti(NMe2)4 with NH3 is ten million times too slow, for no known reason, and Fe(CO)4 with H2, which changes spin, 20,000 times too fast. Its 20 activation energies are off by 7 kJ/mol (42%), which missed. In that order CCSD(T), which lacks that Ti case, is off by 6%, 16%, elevenfold, eightfold and 21%. Four more cases have no calculated rate. Nearly all the rates are of silanes and germanes, and none is of Mo, W, Ru, Rh or Ir, nor of an exchange between centres, a silylation, an addition to an oxo or a transfer of O.", "In 47 random cases with a rate, most of them small, a separate search from other random starts gave one over ten times higher in 1 (2%), by 300,000 times, and over ten times lower in 2.", "DFT refines only the potential's lowest saddle for a stage, unless that fails. "], "molecules": {"Ru(CH2CHCHCH2)(CO)2": {"spin": "singlet", "charges_e": ["Ru +0.31"], "dipole_D": 2.43, "symmetry_number": 1}, "HBr": {"spin": "singlet", "reacting_bonds": ["Br–H 1.42 Å, order 0.99"], "charges_e": ["Br -0.10"], "dipole_D": 0.95, "symmetry_number": 1}, "RuH(CH2CHCHCH2)Br(CO)2": {"search": "This form is from a further search, which started from a minimum that was met in seeking a path to it. It's 9 kJ/mol under the first search's in ωB97M-V, from which the path was sought.", "spin": "singlet", "reacting_bonds": ["Ru–Br 2.55 Å, order 0.71", "Ru–H 1.57 Å, order 0.86"], "charges_e": ["Ru +0.28"], "dipole_D": 5.36, "symmetry_number": 1}}, "the_parted_bond_in_the_product": "Br–H 2.90 Å, order 0.00", "reaction_enthalpy_at_298_K_kJ_mol": {"ωB97M-V": -123.7, "PW6B95-D3(BJ)": -113.4, "PBE0-D3(BJ)": -114.3, "r²SCAN-D4": -119.6, "range": "10.3 kJ/mol, 9% of their mean size", "signs": "agree"}, "of_which_zero_point_kJ_mol": 10.7, "reaction_entropy_at_298_K_J_mol_K": -145.2, "ωB97M-V_reaction_free_energy_at_1_bar_kJ_mol": {"100 °C": -69.3, "200 °C": -54.6, "300 °C": -40.0, "400 °C": -25.5}, "paths": [{"whole_spin": "singlet", "tries": 88, "path": "The lowest found. A lower one may exist.", "stages": [{"no_barrier": "On the potential the free reactants can fall together into the product with no barrier. ωB97X-D3(BJ) single points at 22 places on that approach, from +4 to -117 kJ/mol over those molecules in their lowest spins, show none over 4 kJ/mol, though one between two of them wouldn't show, and that functional and basis tend to bind more than ωB97M-V does."}], "lowest_complexes_found": [{"what": "the reactants' complex", "enthalpy_over_the_free_reactants_at_298_K_kJ_mol": {"ωB97M-V": -50.2, "PW6B95-D3(BJ)": -43.8, "PBE0-D3(BJ)": -49.6, "r²SCAN-D4": -47.1, "range": "6.4 kJ/mol, 13% of their mean size", "signs": "agree"}, "entropy_at_298_K_J_mol_K": -136.6, "parting": ["Br–H 1.43 Å, order 0.95"], "forming": ["Ru–Br 2.62 Å, order 0.41", "Ru–H 3.29 Å, order 0.00"], "charge_on_the_first_reactants_atoms_e": -0.18}]}], "rates": {"no_saddle": "The methods enter only by the reaction's free energy, so their agreement says nothing of the rate's error.", "°C": [100, 200, 300, 400], "log10_rate_constant_cm3_per_molecule_and_s": {"hard spheres": [-9.5, -9.5, -9.4, -9.4]}, "ωB97M-V_log10_chance_per_collision": [0.0, 0.0, 0.0, 0.0], "ωB97M-V_limited_at_300_°C_by": "the reactants' meeting, so this is only a ceiling, and the need to line up can make the real rate far lower"}, "doubts": ["A single product has to lose its energy in collisions, so at a reactor's low pressure the rate can be far lower, or the product may fall apart in another way.", "Some of these results are doubtful; see the notes after them."], "notes_on_the_results": {"doubts": ["In ωB97X-D3(BJ) RuH(CH2CHCHCH2)Br(CO)2 has a singlet form at least 32 kJ/mol lower, in which a new C–H bond has formed and a ligand has left the Ru, so it may not last."]}, "run_times": ["search over shapes, conformers and spins, with the learned potential OrbMol-v2, 3 runs (2 to 17 atoms): 14 to 114 s each on 4 vCPUs (AMD EPYC).", "ωB97X-D3(BJ) relaxations and vibrations, and single points in four functionals, in PySCF, 2 runs (15 to 17 atoms): 1,144 to 4,312 s each on 8 vCPUs (AMD EPYC).", "ωB97X-D3(BJ) relaxations and vibrations, and single points in four functionals, in PySCF (2 atoms): 10 s on 4 vCPUs (AMD EPYC).", "search for a reaction's path, with the learned potential OrbMol-v2 (17 atoms): 557 s on 16 vCPUs (AMD EPYC).", "ωB97X-D3(BJ) single points along a path, in PySCF (17 atoms): 1,155 s on 8 vCPUs (AMD EPYC).", "ωB97X-D3(BJ) relaxation of a complex, its vibrations, and single points in four functionals, in PySCF (17 atoms): 2,674 s on 8 vCPUs (AMD EPYC).", "search for forms with the ligands in other places, with the learned potential OrbMol-v2 (17 atoms): 54 s on 4 vCPUs (AMD EPYC).", "ωB97X-D3(BJ) relaxations and vibrations, and single points in four functionals, in PySCF, 2 runs (17 atoms): 1,811 to 2,302 s each on 16 vCPUs (AMD EPYC)."]}